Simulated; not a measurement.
{"material": "R32 Ga₇Te₁₀(01-12) on R3m BaTiO₃(11-20)", "family": "junctions of semiconductors and insulators", "design": {"substrate": "BaTiO3 R3m", "film": "Ga7Te10", "fit": 1}, "method": "One abrupt interface between two stoichiometric slabs in vacuum, at 0 K, with the film strained to the substrate. Indices are on the axes of each space group's standard setting. Each crystal was relaxed beforehand in r²SCAN+rVV10 in VASP. The learned potential PET-MAD ranked its faces and endings, and with D3 chose the arrangement, and but for magnetic metals and some other magnets set the film's thinning and inner displacements and each slab's far face, which DFT holds as they are. r²SCAN+rVV10 in our DFT code (PAW, 480 eV, dipole correction) relaxed up to 6 Å on each side of the interface, and the same atoms of each slab alone, for up to three pairs of endings. The values are those of the pair with the highest work of separation less the cost of its two cuts, which is the potential's less what the bare slabs gain in DFT. Band edges are those of the unstrained bulk crystals in HSE06, plus any spin–orbit shift from r²SCAN in VASP, lined up by the atoms' potentials in each slab's middle, and followed to the interface along any field there.", "check_against_measurements": {"summary": "The valence offsets were compared with published measurements on 103 pairs, whatever face was measured, and the conduction offsets on 40, many of them derived from measured gaps. They were 0.91 and 0.93 eV off (root mean square). Half of the valence offsets were within 0.38 eV, but 19 missed by over 1 eV, and the worst by 3.9 eV. Sorted afterwards, those with a face that is said to be made neutral by a partly filled plane, or with a warning of a field, did no better than predicting no change, and those with a gap of over 6 eV were about 1.2 eV off. The work and the dipole are unchecked. About a fifth of the library was added after this comparison: most of its magnets, ordered alloys and semimetals, every crystal of over 24 atoms, and those with Pr, Nd or a noble gas.", "properties": {"valence offset": {"bar": "missed, with a mean error in a change of 0.92 eV, against a bar of 0.35 and 1.76 for predicting no change", "least_change_taken_as_resolved": "0.95 eV"}, "conduction offset": {"bar": "missed, with a mean error in a change of 0.70 eV, against a bar of 0.35 and 1.42 for predicting no change", "least_change_taken_as_resolved": "0.95 eV"}}}, "warnings": ["Only those faces of Ga₇Te₁₀ that have small cells were tried, so it may have one of lower energy.", "Nothing tests how far the two crystals would react in time, or whether this interface could be grown. Other faces, endings or oxygen contents can give very different values."], "caution": "Some of these results are doubtful; see the notes after them.", "substrate": {"formula": "BaTiO3", "space_group": "R3m", "lattice_lengths_A": [5.654, 5.654, 6.944], "face": "(11-20)", "cells_in_the_ending": 1, "outer_planes_before_relaxing": "O, BaTiO at 1.4 Å, O₂ at 2.8 Å (the cut goes through a plane of O₂, and leaves it partly filled, with O)", "on_the_relaxed_bare_face": "each element's outermost atom lies at a depth of 0.0 Å for O, 1.0 Å for Ba and 1.2 Å for Ti", "hse06_gap_eV": 3.67, "r2scan_rvv10_gap_without_spin_orbit_coupling_eV": 2.6, "spin_orbit_coupling_included": true, "bare_ionisation_energy_eV": 7.01, "bare_electron_affinity_eV": 3.35}, "film": {"formula": "Ga7Te10", "space_group": "R32", "lattice_lengths_A": [14.383, 14.383, 17.891], "face": "(01-12)", "cells_in_the_ending": 1, "outer_planes_before_relaxing": "Te, Ga₂Te at 0.7 Å, GaTe at 1.1 Å, Te₂ at 1.6 Å (the cut goes through a plane of Te₂, and leaves it partly filled, with Te)", "on_the_relaxed_bare_face": "each element's outermost atom lies at a depth of 0.0 Å for Te and 0.8 Å for Ga", "note": "The lattice lengths are the unstrained crystal's, and the bare levels the strained film's.", "hse06_gap_eV": 1.49, "r2scan_rvv10_gap_without_spin_orbit_coupling_eV": 1.15, "spin_orbit_coupling_included": true, "bare_ionisation_energy_eV": 5.3, "bare_electron_affinity_eV": 3.81}, "fit": "1 cell of Ga₇Te₁₀(01-12) on 6 of BaTiO₃(11-20), with [01-1-1] along [1-10-4], in 136.0 Å² and 346 atoms; the film is strained by −3.7% and −4.0% in the plane and +2.4% along its normal", "values": {"valence_offset_eV": 2.34, "conduction_offset_eV": 0.16, "work_of_separation_J_per_m2": 0.6, "shortest_distance_across_A": 1.82, "interface_dipole_eV": 0.62, "alignment": "staggered (type II), with the lower conduction edge in BaTiO₃ and the higher valence edge in Ga₇Te₁₀"}, "standard_errors": {"valence_offset_eV": 0.11, "conduction_offset_eV": 0.11, "interface_dipole_eV": 0.11}, "definitions": {"valence_offset_eV": "The film's valence edge less the substrate's.", "conduction_offset_eV": "The film's conduction edge less the substrate's.", "work_of_separation_J_per_m2": "The energy to part the interface into two relaxed slabs, with the film still strained.", "shortest_distance_across_A": "The shortest distance between an atom of the substrate and one of the film.", "interface_dipole_eV": "How far joining raises the film's levels against the substrate's, from where a common vacuum level puts them.", "standard_errors": "Rough allowances for tied endings, a field in a slab, charge in r²SCAN's bands or a semimetal's gap on the k-mesh. They aren't statistical, and leave out the method's own error."}, "search": ["the learned potential PET-MAD, with D3's dispersion, relaxed 32 placings, and has a work of separation of 0.65 J/m² for this one", "BaTiO₃ ends, before relaxing and in one cell of its face, in O, BaTiO at 1.4 Å, O₂ at 2.8 Å (the cut goes through a plane of O₂, and leaves it partly filled, with O)", "Ga₇Te₁₀ ends, before relaxing and in one cell of its face, in Te, Ga₂Te at 0.7 Å, GaTe at 1.1 Å, Te₂ at 1.6 Å (the cut goes through a plane of Te₂, and leaves it partly filled, with Te)", "Ga₇Te₁₀ is chiral, and the search may have laid it in either hand"], "other_endings": [], "bonding": "shortest distance across 1.82 Å (Ga–O, the film's atom first); contacts within 1.17 times their covalent radii and 0.7 Å of both atoms' shortest: Ga–O 1.5 per nm² at 1.82–1.87 Å, Te–Ti 1.5 per nm² at 3.00–3.39 Å, Te–Ba 1.5 per nm² at 3.57–3.60 Å", "structure": {"cell_A": [[8.018, 5.664, 0.0], [-7.972, 11.329, 0.0], [0.0, 0.0, 64.0]], "symbols": "O Ba Ti O O O Ba Ti O O O Ba Ti O O O Ba Ti O O O Ba Ti O O O Ba Ti O O O Ba Ti O O O Ba Ti O O O Ba Ti O O O Ba Ti O O O Ba Ti O O O Ba Ti O O O Ba Ti O O O Ba Ti O O O Ba Ti O O O Ba Ti O O O Ba Ti O O O Ba Ti O O O Ba Ti O O O Ba Ti O O O Ba Ti O O O Ba Ti O O O Ba Ti O O O Ba Ti O O O Ba Ti O O O Ba Ti O O O Ba Ti O O O Ba Ti O O O Ba Ti O O O Ba Ti O O O Ba Ti O O O Ba Ti O O O Ba Ti O O O Ba Ti O O O Ba Ti O O O Ba Ti O O O Ba Ti O O O Ba Ti O O O Ba Ti O O O Ba Ti O O O Ba Ti O O O Ba Ti O O Te Ga Ga Te Ga Te Te Te Te Ga Te Te Te Ga Te Ga Ga Ga Ga Te Ga Te Te Te Ga Te Te Te Te Ga Te Ga Ga Te Te Ga Ga Te Ga Te Te Te Te Ga Te Te Te Ga Te Ga Ga Ga Ga Te Ga Te Te Te Ga Te Te Te Te Ga Te Ga Ga Te Te Ga Ga Te Ga Te Te Te Te Ga Te Te Te Ga Te Ga Ga Ga Ga Te Ga Te Te Te Ga Te Te Te Te Ga Te Ga Ga Te Te Ga Ga Te Ga Te Te Te Te Ga Te Te Te Ga Te Ga Ga Ga Ga Te Ga Te Te Te Ga Te Te Te Te Ga Te Ga Ga Te", "substrate_atoms": 210, "positions_from_the_learned_potential_A": [[-2.01, 9.9, 6.76], [0.01, 11.31, 7.79], [-1.98, 8.7, 8.01], [-0.03, 8.33, 7.93], [-2.02, 9.82, 9.43], [-2.03, 6.91, 9.28], [0.02, 8.49, 10.79], [-1.93, 5.74, 10.73], [-0.05, 11.28, 10.74], [-2.02, 7.0, 12.15], [-2.02, 9.83, 12.19], [0.03, 11.33, 13.59], [-1.94, 8.55, 13.59], [-0.05, 8.44, 13.59], [-2.02, 9.83, 14.98], [-2.02, 7.0, 15.02], [0.02, 8.49, 16.41], [-1.95, 5.72, 16.41], [-0.04, 11.27, 16.41], [-2.02, 7.0, 17.81], [-2.02, 9.83, 17.84], [0.03, 11.33, 19.24], [-1.94, 8.55, 19.24], [-0.05, 8.44, 19.24], [-2.03, 9.83, 20.61], [-2.02, 7.0, 20.72], [0.04, 8.48, 22.03], [-1.92, 5.71, 22.1], [-0.06, 11.28, 22.11], [-2.01, 6.87, 23.58], [-2.02, 9.78, 23.36], [-0.01, 11.29, 25.13], [-1.91, 8.65, 24.77], [-0.02, 8.36, 24.83], [-2.01, 9.84, 26.04], [5.98, 4.23, 6.76], [0.03, 16.97, 7.79], [-1.97, 14.36, 8.01], [-0.01, 14.0, 7.93], [-2.0, 15.49, 9.43], [-2.01, 12.57, 9.28], [0.04, 14.15, 10.79], [-1.91, 11.41, 10.73], [7.94, 5.61, 10.74], [-2.01, 12.67, 12.15], [-2.0, 15.5, 12.19], [0.04, 16.99, 13.59], [-1.92, 14.22, 13.59], [-0.03, 14.1, 13.59], [-2.0, 15.5, 14.98], [-2.01, 12.67, 15.02], [0.04, 14.16, 16.41], [-1.93, 11.38, 16.41], [-0.02, 16.93, 16.41], [-2.01, 12.67, 17.81], [-2.0, 15.5, 17.84], [0.04, 16.99, 19.24], [-1.92, 14.22, 19.24], [-0.03, 14.1, 19.24], [-2.0, 15.48, 20.61], [-2.02, 12.67, 20.73], [0.02, 14.12, 22.03], [-1.91, 11.38, 22.12], [-0.02, 16.9, 22.12], [-2.09, 12.51, 23.6], [-2.03, 15.41, 23.35], [-0.01, 16.92, 25.15], [-1.97, 14.31, 24.79], [-0.1, 13.98, 24.88], [5.88, 4.23, 26.0], [1.98, 4.23, 6.76], [4.0, 5.64, 7.79], [2.0, 3.03, 8.01], [-4.01, 14.0, 7.93], [1.97, 4.16, 9.43], [-6.02, 12.57, 9.28], [-3.97, 14.15, 10.79], [-5.91, 11.41, 10.73], [3.94, 5.61, 10.74], [-6.01, 12.67, 12.15], [1.97, 4.17, 12.19], [4.01, 5.66, 13.59], [2.05, 2.89, 13.59], [-4.03, 14.1, 13.59], [1.97, 4.17, 14.98], [-6.01, 12.67, 15.02], [-3.97, 14.16, 16.41], [-5.93, 11.38, 16.41], [3.95, 5.6, 16.41], [-6.01, 12.67, 17.81], [1.97, 4.17, 17.84], [4.01, 5.66, 19.24], [2.05, 2.89, 19.24], [-4.03, 14.1, 19.24], [1.97, 4.14, 20.64], [-6.01, 12.66, 20.74], [-3.97, 14.13, 22.03], [-5.94, 11.37, 22.08], [3.94, 5.57, 22.08], [-6.04, 12.57, 23.63], [1.98, 4.15, 23.54], [3.99, 5.66, 25.02], [2.0, 2.86, 24.77], [-4.1, 13.94, 24.95], [1.76, 3.86, 26.34], [1.99, 9.9, 6.76], [4.01, 11.31, 7.79], [2.02, 8.7, 8.01], [3.98, 8.33, 7.93], [1.99, 9.82, 9.43], [1.97, 6.91, 9.28], [4.02, 8.49, 10.79], [2.07, 5.74, 10.73], [3.96, 11.28, 10.74], [1.98, 7.0, 12.15], [1.98, 9.83, 12.19], [4.03, 11.33, 13.59], [2.06, 8.55, 13.59], [3.96, 8.44, 13.59], [1.98, 9.83, 14.98], [1.98, 7.0, 15.02], [4.02, 8.49, 16.41], [2.05, 5.72, 16.41], [3.96, 11.27, 16.41], [1.98, 7.0, 17.81], [1.98, 9.83, 17.84], [4.03, 11.33, 19.24], [2.06, 8.55, 19.24], [3.96, 8.44, 19.24], [1.99, 9.85, 20.62], [1.99, 7.01, 20.69], [4.04, 8.47, 22.05], [2.08, 5.75, 22.07], [3.95, 11.27, 22.11], [2.0, 6.92, 23.5], [1.99, 9.79, 23.36], [-3.96, 5.64, 25.11], [2.08, 8.68, 24.84], [4.02, 8.41, 24.84], [2.01, 9.97, 26.0], [-6.01, 9.9, 6.76], [-3.99, 11.31, 7.79], [-5.98, 8.7, 8.01], [-4.03, 8.33, 7.93], [-6.02, 9.82, 9.43], [1.99, 12.57, 9.28], [-3.98, 8.49, 10.79], [2.09, 11.41, 10.73], [-4.05, 11.28, 10.74], [1.99, 12.67, 12.15], [-6.02, 9.83, 12.19], [-3.97, 11.33, 13.59], [-5.94, 8.55, 13.59], [-4.05, 8.44, 13.59], [-6.02, 9.83, 14.98], [1.99, 12.67, 15.02], [-3.98, 8.49, 16.41], [2.07, 11.38, 16.41], [-4.04, 11.27, 16.41], [1.99, 12.67, 17.81], [-6.02, 9.83, 17.84], [-3.97, 11.33, 19.24], [-5.94, 8.55, 19.24], [-4.05, 8.44, 19.24], [-6.02, 9.83, 20.66], [1.99, 12.67, 20.73], [-3.96, 8.46, 22.0], [2.1, 11.33, 22.08], [-4.09, 11.24, 22.13], [1.96, 12.57, 23.61], [-6.03, 9.83, 23.52], [-3.99, 11.2, 25.08], [-5.92, 8.5, 24.7], [-4.03, 8.32, 24.81], [-5.99, 9.44, 26.29], [-2.03, 4.23, 6.76], [-0.0, 5.64, 7.79], [-2.0, 3.03, 8.01], [-0.04, 2.67, 7.93], [-2.03, 4.16, 9.43], [5.97, 6.91, 9.28], [0.0, 2.82, 10.79], [6.07, 5.74, 10.73], [-0.06, 5.61, 10.74], [5.98, 7.0, 12.15], [-2.03, 4.17, 12.19], [0.01, 5.66, 13.59], [-1.95, 2.89, 13.59], [-0.06, 2.77, 13.59], [-2.03, 4.17, 14.98], [5.98, 7.0, 15.02], [0.0, 2.83, 16.41], [6.06, 5.72, 16.41], [-0.05, 5.6, 16.41], [5.98, 7.0, 17.81], [-2.03, 4.17, 17.84], [0.01, 5.66, 19.24], [-1.95, 2.89, 19.24], [-0.06, 2.77, 19.24], [-2.03, 4.17, 20.61], [5.99, 7.0, 20.72], [-0.01, 2.8, 22.04], [6.07, 5.71, 22.11], [-0.04, 5.59, 22.09], [5.96, 6.83, 23.58], [-2.0, 4.1, 23.36], [0.05, 5.64, 24.93], [-1.97, 3.02, 24.84], [-0.08, 2.6, 24.84], [-1.95, 4.33, 26.01], [-2.52, 5.76, 57.24], [-3.64, 9.93, 56.06], [4.3, 9.02, 56.72], [-3.98, 12.5, 56.3], [1.62, 1.71, 55.35], [-1.17, 9.39, 55.87], [0.78, 3.97, 55.96], [5.0, 4.82, 55.54], [-5.6, 8.44, 55.71], [-3.99, 6.44, 55.29], [2.14, 10.34, 54.7], [5.69, 8.61, 54.25], [-0.7, 13.47, 54.1], [2.71, 4.78, 54.37], [-7.33, 11.3, 53.71], [-3.08, 12.66, 53.74], [6.02, 6.11, 53.56], [-1.8, 8.95, 53.4], [3.36, 8.58, 53.14], [-2.36, 6.44, 53.1], [0.74, 11.74, 52.89], [1.66, 6.68, 52.98], [-3.79, 10.46, 52.45], [3.41, 3.0, 52.38], [1.29, 1.6, 51.69], [-0.2, 3.76, 51.59], [-0.07, 9.62, 51.52], [2.13, 13.28, 51.21], [5.53, 5.7, 51.03], [-3.66, 6.28, 50.76], [3.63, 9.41, 50.62], [-2.14, 10.85, 50.39], [5.89, 8.12, 50.35], [-6.36, 11.27, 49.74], [-1.78, 13.28, 49.73], [0.54, 4.33, 49.13], [0.64, 12.82, 49.08], [0.08, 6.89, 48.85], [-2.55, 7.04, 48.71], [2.94, 3.83, 48.44], [-3.06, 9.59, 48.26], [1.11, 10.46, 47.95], [-1.31, 2.92, 47.86], [0.2, 0.77, 47.75], [6.21, 4.81, 47.22], [1.62, 14.25, 47.04], [3.32, 7.81, 46.65], [-1.15, 10.4, 46.61], [-3.19, 5.8, 46.41], [0.94, 6.96, 46.34], [2.27, 11.88, 46.03], [2.28, 3.39, 46.0], [-0.62, 14.34, 45.69], [-6.17, 12.18, 45.62], [4.8, 6.14, 45.42], [-2.21, 12.37, 45.38], [0.27, 4.8, 45.0], [-0.38, 8.63, 44.81], [-2.58, 7.29, 44.29], [-4.09, 9.44, 44.17], [4.0, 4.02, 44.08], [6.2, 7.67, 43.77], [1.63, 11.42, 43.59], [0.41, 0.67, 43.32], [-0.28, 15.13, 43.18], [1.93, 5.24, 42.95], [1.98, 13.85, 42.91], [-2.29, 5.67, 42.3], [2.29, 7.67, 42.29], [-3.36, 10.05, 41.69], [4.7, 7.22, 41.64], [-3.82, 12.61, 41.41], [1.52, 1.43, 41.26], [-0.96, 9.55, 41.0], [1.01, 3.98, 40.82], [5.18, 4.85, 40.51], [-5.21, 8.64, 40.42], [-3.7, 6.49, 40.31], [2.31, 10.54, 39.78], [5.69, 8.64, 39.6], [-0.58, 13.53, 39.21], [2.92, 4.79, 39.17], [-7.09, 11.52, 38.97], [-2.97, 12.68, 38.9], [6.34, 6.27, 38.59], [-1.63, 9.11, 38.56], [3.45, 8.73, 38.25], [-2.1, 6.57, 38.18], [0.9, 11.86, 37.98], [1.86, 6.77, 37.93], [-3.63, 10.53, 37.56], [3.69, 3.03, 37.36], [1.48, 1.69, 36.84], [-0.02, 3.83, 36.73], [0.1, 9.74, 36.64], [2.3, 13.39, 36.33], [5.7, 5.82, 36.15], [-3.49, 6.39, 35.88], [3.79, 9.53, 35.74], [-1.97, 10.96, 35.51], [6.05, 8.24, 35.47], [-6.19, 11.39, 34.86], [-1.62, 13.4, 34.85], [0.71, 4.45, 34.24], [0.8, 12.94, 34.19], [0.25, 7.0, 33.97], [-2.38, 7.15, 33.82], [3.1, 3.94, 33.56], [-2.89, 9.71, 33.38], [1.34, 10.62, 32.99], [-1.19, 3.09, 33.0], [0.34, 0.93, 32.94], [6.27, 5.28, 31.98], [1.75, 14.45, 32.22], [3.43, 7.83, 31.41], [-0.98, 10.56, 31.78], [-3.08, 6.03, 31.42], [1.0, 7.01, 31.36], [2.36, 12.16, 31.05], [2.4, 3.59, 31.12], [-0.58, 14.42, 31.06], [-6.15, 12.37, 30.74], [4.03, 6.83, 29.12], [-2.23, 12.53, 30.79], [0.23, 4.75, 30.11], [-0.2, 8.87, 29.88], [-2.62, 8.08, 29.91], [-3.99, 9.99, 29.07], [4.1, 4.09, 29.15], [6.21, 7.77, 28.09], [2.07, 11.8, 28.48], [7.46, 6.17, 29.68], [-0.34, 15.13, 28.54], [1.86, 4.7, 27.95], [-5.95, 8.74, 28.03], [1.96, 7.26, 27.48]], "relaxed_positions_A": [[-2.01, 9.9, 6.76], [0.01, 11.31, 7.79], [-1.98, 8.7, 8.01], [-0.03, 8.33, 7.93], [-2.02, 9.82, 9.43], [-2.03, 6.91, 9.28], [0.02, 8.49, 10.79], [-1.93, 5.74, 10.73], [-0.05, 11.28, 10.74], [-2.02, 7.0, 12.15], [-2.02, 9.83, 12.19], [0.03, 11.33, 13.59], [-1.94, 8.55, 13.59], [-0.05, 8.44, 13.59], [-2.02, 9.83, 14.98], [-2.02, 7.0, 15.02], [0.02, 8.49, 16.41], [-1.95, 5.72, 16.41], [-0.04, 11.27, 16.41], [-2.02, 7.0, 17.81], [-2.02, 9.83, 17.84], [0.03, 11.33, 19.24], [-1.94, 8.55, 19.24], [-0.05, 8.44, 19.24], [-2.02, 9.83, 20.62], [-2.02, 7.0, 20.71], [0.03, 8.47, 22.04], [-1.92, 5.7, 22.09], [-0.05, 11.28, 22.11], [-2.01, 6.86, 23.57], [-2.03, 9.78, 23.36], [-0.02, 11.28, 25.12], [-1.93, 8.65, 24.77], [-0.03, 8.36, 24.82], [-2.02, 9.85, 26.03], [5.98, 4.23, 6.76], [0.03, 16.97, 7.79], [-1.97, 14.36, 8.01], [-0.01, 14.0, 7.93], [-2.0, 15.49, 9.43], [-2.01, 12.57, 9.28], [0.04, 14.15, 10.79], [-1.91, 11.41, 10.73], [7.94, 5.61, 10.74], [-2.01, 12.67, 12.15], [-2.0, 15.5, 12.19], [0.04, 16.99, 13.59], [-1.92, 14.22, 13.59], [-0.03, 14.1, 13.59], [-2.0, 15.5, 14.98], [-2.01, 12.67, 15.02], [0.04, 14.16, 16.41], [-1.93, 11.38, 16.41], [-0.02, 16.93, 16.41], [-2.01, 12.67, 17.81], [-2.0, 15.5, 17.84], [0.04, 16.99, 19.24], [-1.92, 14.22, 19.24], [-0.03, 14.1, 19.24], [-2.0, 15.49, 20.61], [-2.02, 12.67, 20.72], [0.02, 14.12, 22.04], [-1.92, 11.38, 22.1], [-0.01, 16.9, 22.12], [-2.08, 12.52, 23.6], [-2.02, 15.41, 23.36], [-0.01, 16.91, 25.1], [-1.98, 14.3, 24.79], [-0.08, 13.99, 24.86], [5.89, 4.22, 26.0], [1.98, 4.23, 6.76], [4.0, 5.64, 7.79], [2.0, 3.03, 8.01], [-4.01, 14.0, 7.93], [1.97, 4.16, 9.43], [-6.02, 12.57, 9.28], [-3.97, 14.15, 10.79], [-5.91, 11.41, 10.73], [3.94, 5.61, 10.74], [-6.01, 12.67, 12.15], [1.97, 4.17, 12.19], [4.01, 5.66, 13.59], [2.05, 2.89, 13.59], [-4.03, 14.1, 13.59], [1.97, 4.17, 14.98], [-6.01, 12.67, 15.02], [-3.97, 14.16, 16.41], [-5.93, 11.38, 16.41], [3.95, 5.6, 16.41], [-6.01, 12.67, 17.81], [1.97, 4.17, 17.84], [4.01, 5.66, 19.24], [2.05, 2.89, 19.24], [-4.03, 14.1, 19.24], [1.97, 4.15, 20.65], [-6.01, 12.67, 20.73], [-3.98, 14.12, 22.03], [-5.94, 11.36, 22.06], [3.95, 5.57, 22.08], [-6.04, 12.58, 23.62], [1.98, 4.15, 23.53], [3.99, 5.65, 25.0], [2.0, 2.87, 24.77], [-4.09, 13.95, 24.93], [1.77, 3.88, 26.34], [1.99, 9.9, 6.76], [4.01, 11.31, 7.79], [2.02, 8.7, 8.01], [3.98, 8.33, 7.93], [1.99, 9.82, 9.43], [1.97, 6.91, 9.28], [4.02, 8.49, 10.79], [2.07, 5.74, 10.73], [3.96, 11.28, 10.74], [1.98, 7.0, 12.15], [1.98, 9.83, 12.19], [4.03, 11.33, 13.59], [2.06, 8.55, 13.59], [3.96, 8.44, 13.59], [1.98, 9.83, 14.98], [1.98, 7.0, 15.02], [4.02, 8.49, 16.41], [2.05, 5.72, 16.41], [3.96, 11.27, 16.41], [1.98, 7.0, 17.81], [1.98, 9.83, 17.84], [4.03, 11.33, 19.24], [2.06, 8.55, 19.24], [3.96, 8.44, 19.24], [1.99, 9.86, 20.63], [1.99, 7.01, 20.69], [4.04, 8.47, 22.06], [2.07, 5.74, 22.06], [3.95, 11.27, 22.1], [2.0, 6.91, 23.5], [1.99, 9.79, 23.35], [-3.97, 5.63, 25.08], [2.07, 8.67, 24.84], [4.02, 8.41, 24.83], [2.01, 9.98, 25.98], [-6.01, 9.9, 6.76], [-3.99, 11.31, 7.79], [-5.98, 8.7, 8.01], [-4.03, 8.33, 7.93], [-6.02, 9.82, 9.43], [1.99, 12.57, 9.28], [-3.98, 8.49, 10.79], [2.09, 11.41, 10.73], [-4.05, 11.28, 10.74], [1.99, 12.67, 12.15], [-6.02, 9.83, 12.19], [-3.97, 11.33, 13.59], [-5.94, 8.55, 13.59], [-4.05, 8.44, 13.59], [-6.02, 9.83, 14.98], [1.99, 12.67, 15.02], [-3.98, 8.49, 16.41], [2.07, 11.38, 16.41], [-4.04, 11.27, 16.41], [1.99, 12.67, 17.81], [-6.02, 9.83, 17.84], [-3.97, 11.33, 19.24], [-5.94, 8.55, 19.24], [-4.05, 8.44, 19.24], [-6.02, 9.85, 20.66], [1.99, 12.68, 20.72], [-3.97, 8.45, 22.01], [2.09, 11.32, 22.07], [-4.09, 11.24, 22.12], [1.96, 12.57, 23.61], [-6.03, 9.83, 23.52], [-4.0, 11.21, 25.04], [-5.94, 8.51, 24.71], [-4.03, 8.32, 24.81], [-5.99, 9.47, 26.29], [-2.03, 4.23, 6.76], [-0.0, 5.64, 7.79], [-2.0, 3.03, 8.01], [-0.04, 2.67, 7.93], [-2.03, 4.16, 9.43], [5.97, 6.91, 9.28], [0.0, 2.82, 10.79], [6.07, 5.74, 10.73], [-0.06, 5.61, 10.74], [5.98, 7.0, 12.15], [-2.03, 4.17, 12.19], [0.01, 5.66, 13.59], [-1.95, 2.89, 13.59], [-0.06, 2.77, 13.59], [-2.03, 4.17, 14.98], [5.98, 7.0, 15.02], [0.0, 2.83, 16.41], [6.06, 5.72, 16.41], [-0.05, 5.6, 16.41], [5.98, 7.0, 17.81], [-2.03, 4.17, 17.84], [0.01, 5.66, 19.24], [-1.95, 2.89, 19.24], [-0.06, 2.77, 19.24], [-2.03, 4.17, 20.61], [5.99, 7.0, 20.72], [-0.01, 2.79, 22.04], [6.06, 5.71, 22.1], [-0.03, 5.59, 22.08], [5.96, 6.83, 23.58], [-2.0, 4.1, 23.36], [0.05, 5.64, 24.93], [-1.97, 3.03, 24.84], [-0.07, 2.62, 24.83], [-1.94, 4.34, 26.0], [-2.53, 5.75, 57.25], [-3.64, 9.92, 56.07], [4.29, 9.01, 56.73], [-3.99, 12.5, 56.31], [1.62, 1.7, 55.36], [-1.18, 9.38, 55.88], [0.78, 3.96, 55.97], [4.99, 4.81, 55.55], [-5.6, 8.43, 55.72], [-3.99, 6.43, 55.3], [2.14, 10.34, 54.71], [5.69, 8.6, 54.26], [-0.71, 13.46, 54.11], [2.71, 4.77, 54.38], [-7.33, 11.3, 53.72], [-3.08, 12.65, 53.75], [6.02, 6.1, 53.57], [-1.81, 8.94, 53.41], [3.36, 8.57, 53.15], [-2.36, 6.43, 53.11], [0.74, 11.73, 52.9], [1.66, 6.67, 52.99], [-3.8, 10.45, 52.46], [3.41, 2.99, 52.39], [1.29, 1.59, 51.7], [-0.2, 3.76, 51.6], [-0.07, 9.62, 51.53], [2.13, 13.27, 51.22], [5.53, 5.69, 51.05], [-3.66, 6.27, 50.78], [3.62, 9.4, 50.63], [-2.14, 10.84, 50.4], [5.88, 8.12, 50.36], [-6.36, 11.27, 49.75], [-1.78, 13.27, 49.74], [0.54, 4.32, 49.14], [0.63, 12.81, 49.09], [0.08, 6.88, 48.86], [-2.55, 7.03, 48.72], [2.94, 3.82, 48.45], [-3.06, 9.58, 48.27], [1.11, 10.45, 47.97], [-1.31, 2.91, 47.87], [0.2, 0.76, 47.76], [6.21, 4.81, 47.23], [1.62, 14.24, 47.05], [3.32, 7.8, 46.67], [-1.16, 10.39, 46.62], [-3.19, 5.79, 46.42], [0.93, 6.95, 46.35], [2.27, 11.87, 46.04], [2.28, 3.38, 46.01], [-0.62, 14.33, 45.7], [-6.17, 12.17, 45.63], [4.8, 6.13, 45.43], [-2.21, 12.37, 45.39], [0.27, 4.8, 45.01], [-0.38, 8.63, 44.82], [-2.59, 7.28, 44.3], [-4.09, 9.43, 44.18], [4.0, 4.01, 44.09], [6.2, 7.66, 43.78], [1.63, 11.41, 43.6], [0.41, 0.66, 43.33], [-0.28, 15.12, 43.19], [1.93, 5.23, 42.96], [1.98, 13.84, 42.92], [-2.29, 5.66, 42.31], [2.29, 7.67, 42.3], [-3.37, 10.04, 41.7], [4.7, 7.21, 41.65], [-3.82, 12.6, 41.42], [1.52, 1.42, 41.28], [-0.97, 9.54, 41.01], [1.01, 3.98, 40.83], [5.18, 4.85, 40.53], [-5.21, 8.64, 40.43], [-3.7, 6.48, 40.32], [2.31, 10.53, 39.79], [5.69, 8.63, 39.61], [-0.59, 13.52, 39.23], [2.91, 4.79, 39.18], [-7.1, 11.52, 38.98], [-2.97, 12.67, 38.91], [6.34, 6.27, 38.6], [-1.63, 9.11, 38.57], [3.45, 8.73, 38.26], [-2.1, 6.56, 38.19], [0.9, 11.85, 37.99], [1.86, 6.76, 37.95], [-3.64, 10.52, 37.57], [3.69, 3.02, 37.38], [1.48, 1.68, 36.86], [-0.02, 3.82, 36.74], [0.09, 9.73, 36.65], [2.29, 13.39, 36.34], [5.7, 5.81, 36.16], [-3.5, 6.39, 35.89], [3.79, 9.52, 35.75], [-1.97, 10.96, 35.52], [6.05, 8.23, 35.48], [-6.19, 11.39, 34.87], [-1.62, 13.39, 34.86], [0.7, 4.44, 34.26], [0.8, 12.93, 34.21], [0.25, 7.0, 33.98], [-2.38, 7.15, 33.84], [3.1, 3.94, 33.57], [-2.9, 9.7, 33.39], [1.35, 10.62, 32.99], [-1.19, 3.1, 33.01], [0.33, 0.93, 32.97], [6.26, 5.27, 31.99], [1.76, 14.44, 32.22], [3.42, 7.81, 31.42], [-0.98, 10.55, 31.82], [-3.08, 6.02, 31.43], [0.98, 7.01, 31.38], [2.36, 12.16, 31.06], [2.38, 3.59, 31.14], [-0.57, 14.42, 31.08], [-6.15, 12.36, 30.75], [4.01, 6.83, 29.12], [-2.21, 12.52, 30.78], [0.21, 4.75, 30.11], [-0.21, 8.88, 29.9], [-2.62, 8.04, 29.89], [-3.92, 9.97, 29.01], [4.09, 4.09, 29.17], [6.2, 7.77, 28.1], [2.07, 11.84, 28.48], [7.45, 6.17, 29.71], [-0.35, 15.14, 28.56], [1.85, 4.7, 27.96], [-5.95, 8.78, 28.03], [1.95, 7.26, 27.48]], "largest_force_eV_per_A": 0.031}, "notes_on_the_results": {"warnings": ["BaTiO₃'s bare levels, and so the dipole, are those of its partly filled plane, and may be far from a real surface's. So may the line-up, where the crystals hardly bond.", "The slab of Ga₇Te₁₀ carries a field, by which its levels are put 0.73 eV lower at the interface than in its middle. The values are less sure for that.", "Alone, the slab of Ga₇Te₁₀ has states deep in its gap, as a face that isn't fully reconstructed does. Its bare levels, the dipole and the work may therefore be far from a real surface's, and so may the line-up where the crystals hardly bond.", "The joined cell has rearranged, moving an atom of Ga in Ga₇Te₁₀ by 1.8 Å, and another search could end elsewhere.", "Alone, the slab of Ga₇Te₁₀ has rearranged, moving an atom of Ga by 2.0 Å, much as in the joined cell. Its bare levels are that slab's, and the work is measured against it."]}, "run_times": ["structure search with the learned potential PET-MAD and D3 (346 atoms): 1,648 s on 16 vCPUs (AMD EPYC).", "r²SCAN+rVV10 potentials and edges of a bulk crystal in our DFT code, 2 runs (5 to 34 atoms): 8 to 32 s each on 16 vCPUs (Intel Xeon).", "HSE06 band edges of a bulk crystal in our DFT code (5 atoms): 6 s on 16 vCPUs (AMD EPYC).", "HSE06 band edges of a bulk crystal in our DFT code (34 atoms): 57 s on 60 vCPUs (AMD EPYC).", "r²SCAN+rVV10 relaxation of a slab in our DFT code (346 atoms): 1,296 s on 60 vCPUs (Intel Xeon).", "r²SCAN+rVV10 single point of a slab in our DFT code (346 atoms): 698 s on 60 vCPUs (Intel Xeon).", "r²SCAN+rVV10 relaxation of a slab in our DFT code, 2 runs (136 to 210 atoms): 319 to 931 s each on 16 vCPUs (Intel Xeon).", "r²SCAN+rVV10 single point of a slab in our DFT code, 2 runs (136 to 210 atoms): 186 to 190 s each on 16 vCPUs (Intel Xeon)."]}